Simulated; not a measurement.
{"formula": "LiCmMo2O8", "space_group": "I-4", "property": "Bader charges", "method": {"name": "r²SCAN, with Bader's analysis of the density", "program": "our DFT code", "known_error": "In our tests on over 100 crystals, our DFT code's and VASP's mean charges of an element differed by 0.01 e in the median, and by about 0.3 e at most, in perchlorates, where our DFT code's match a calculation with all the electrons."}, "notes": ["A Bader charge is not an oxidation state: in a salt it's usually smaller, and in an alloy it also counts how the atoms share the space.", "Our own script averages the atoms' charges, and gives any maximum of the density on a bond between two like atoms of a non-metal or metalloid to those atoms.", "The values leave out spin–orbit coupling.", "The remaining notes are on the crystal's structure and ground state.", "Nearly all the compounds of Cm from which the hull is built are copies of like elements' compounds, so a missing competing phase is likelier than usual.", "In a wide-gap oxide of Ti, V, Nb, Ta, Mo or W, the gap in r²SCAN is typically 0 to 15% below the measured edge of absorption, by our tests.", "With spin–orbit coupling a gap in r²SCAN is usually too narrow, so it needn't be nearer the real one than the gap without.", "r²SCAN can choose the wrong magnetic order, or give one to a crystal that really has none."], "structure": {"cell": {"a": 5.219, "c": 11.263}, "sites": [["Li", "2a", 0, 0, 0], ["Cm", "2c", 0, 0.5, 0.25], ["Mo", "2b", 0, 0, 0.5], ["Mo", "2d", 0, 0.5, 0.75], ["O", "8g", 0.152, 0.2554, 0.8346], ["O", "8g", 0.1518, 0.7602, 0.4129]], "relaxed_in": "r²SCAN", "starting_structure": "a guess, made by putting other elements into another crystal's structure, with its cell estimated from like compounds, by learned potentials and a fit to DFT's volumes"}, "values": {"mean_charges_e": {"Li": 0.94, "Cm": 2.26, "Mo": 2.76, "O": -1.09}, "mean_basin_volumes_Å3": {"Li": 4.0, "Cm": 16.2, "Mo": 9.6, "O": 14.2}}, "ground_state": {"method": "r²SCAN", "program": "our DFT code", "energy_above_hull_meV_per_atom": 8, "magnetic_order": "antiferromagnetic"}, "run_times": {"this_property": ["Our DFT code, r²SCAN single point with Bader charges (24 atoms, 128 k-points, spin-polarised): 80 s on 16 vCPUs (Intel Xeon)."]}}